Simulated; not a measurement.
{"material": "Cmcm InPO₄(010) on Fm-3m CaO(100)", "family": "junctions of semiconductors and insulators", "design": {"substrate": "CaO", "film": "InPO4", "fit": 1}, "method": "One abrupt interface between two stoichiometric slabs in vacuum, at 0 K, with the film strained to the substrate. Indices are on the axes of each space group's standard setting. Each crystal was relaxed beforehand in r²SCAN+rVV10 in VASP. The learned potential PET-MAD ranked its faces and endings, and with D3 chose the arrangement, and but for magnetic metals and some other magnets set the film's thinning and inner displacements and each slab's far face, which DFT holds as they are. r²SCAN+rVV10 in our DFT code (PAW, 480 eV, dipole correction) relaxed up to 6 Å on each side of the interface, and the same atoms of each slab alone, for up to three pairs of endings. The values are those of the pair with the highest work of separation less the cost of its two cuts, which is the potential's less what the bare slabs gain in DFT. Band edges are those of the unstrained bulk crystals in HSE06, plus any spin–orbit shift from r²SCAN in VASP, lined up by the atoms' potentials in each slab's middle, and followed to the interface along any field there.", "check_against_measurements": {"summary": "The valence offsets were compared with published measurements on 103 pairs, whatever face was measured, and the conduction offsets on 40, many of them derived from measured gaps. They were 0.91 and 0.93 eV off (root mean square). Half of the valence offsets were within 0.38 eV, but 19 missed by over 1 eV, and the worst by 3.9 eV. Sorted afterwards, those with a face that is said to be made neutral by a partly filled plane, or with a warning of a field, did no better than predicting no change, and those with a gap of over 6 eV were about 1.2 eV off. The work and the dipole are unchecked. About a fifth of the library was added after this comparison: most of its magnets, ordered alloys and semimetals, every crystal of over 24 atoms, and those with Pr, Nd or a noble gas.", "properties": {"valence offset": {"bar": "missed, with a mean error in a change of 0.92 eV, against a bar of 0.35 and 1.76 for predicting no change", "least_change_taken_as_resolved": "0.95 eV"}, "conduction offset": {"bar": "missed, with a mean error in a change of 0.70 eV, against a bar of 0.35 and 1.42 for predicting no change", "least_change_taken_as_resolved": "0.95 eV"}}}, "known_limit": "Our DFT code often warns that a k-mesh, which is shifted off Γ, lacks the crystal's symmetry. For 107 bulk crystals with that warning, the HSE06 gaps were within 0.1 eV of VASP's. Its effect on the slabs is untested.", "warnings": ["Nothing tests how far the two crystals would react in time, or whether this interface could be grown. Other faces, endings or oxygen contents can give very different values."], "caution": "Some of these results are doubtful; see the notes after them.", "substrate": {"formula": "CaO", "space_group": "Fm-3m", "lattice_lengths_A": [4.793, 4.793, 4.793], "face": "(100)", "cells_in_the_ending": 1, "outer_planes_before_relaxing": "CaO, CaO at 2.4 Å", "on_the_relaxed_bare_face": "each element's outermost atom lies at a depth of 0.0 Å for Ca and 0.0 Å for O", "hse06_gap_eV": 5.31, "r2scan_rvv10_gap_without_spin_orbit_coupling_eV": 4.16, "spin_orbit_coupling_included": false, "bare_ionisation_energy_eV": 5.2, "bare_electron_affinity_eV": -0.12}, "film": {"formula": "InPO4", "space_group": "Cmcm", "lattice_lengths_A": [5.329, 7.944, 6.783], "face": "(010)", "cells_in_the_ending": 1, "outer_planes_before_relaxing": "O₂, P at 0.8 Å, In₂O₂ at 1.8 Å, O₂ at 2.2 Å", "on_the_relaxed_bare_face": "each element's outermost atom lies at a depth of 0.0 Å for O, 0.6 Å for P and 1.6 Å for In", "note": "The lattice lengths are the unstrained crystal's, and the bare levels the strained film's.", "hse06_gap_eV": 4.53, "r2scan_rvv10_gap_without_spin_orbit_coupling_eV": 3.34, "spin_orbit_coupling_included": true, "bare_ionisation_energy_eV": 9.05, "bare_electron_affinity_eV": 4.53}, "fit": "2 cells of InPO₄(010) on 6 of CaO(100), with [001] along [011], in 68.9 Å² and 216 atoms; the film is strained by −0.1% and −4.6% in the plane and +2.3% along its normal", "values": {"valence_offset_eV": -2.98, "conduction_offset_eV": -3.76, "work_of_separation_J_per_m2": 0.53, "shortest_distance_across_A": 2.34, "interface_dipole_eV": 0.88, "alignment": "staggered (type II), with the lower conduction edge in InPO₄ and the higher valence edge in CaO"}, "standard_errors": {}, "definitions": {"valence_offset_eV": "The film's valence edge less the substrate's.", "conduction_offset_eV": "The film's conduction edge less the substrate's.", "work_of_separation_J_per_m2": "The energy to part the interface into two relaxed slabs, with the film still strained.", "shortest_distance_across_A": "The shortest distance between an atom of the substrate and one of the film.", "interface_dipole_eV": "How far joining raises the film's levels against the substrate's, from where a common vacuum level puts them."}, "search": ["the learned potential PET-MAD, with D3's dispersion, relaxed 32 placings, and has a work of separation of 0.80 J/m² for this one", "CaO ends, before relaxing and in one cell of its face, in CaO, CaO at 2.4 Å", "InPO₄ ends, before relaxing and in one cell of its face, in O₂, P at 0.8 Å, In₂O₂ at 1.8 Å, O₂ at 2.2 Å"], "other_endings": [], "bonding": "shortest distance across 2.34 Å (O–Ca, the film's atom first); contacts within 1.17 times their covalent radii and 0.7 Å of both atoms' shortest: O–Ca 5.8 per nm² at 2.34–2.55 Å", "structure": {"cell_A": [[6.778, 0.0, 0.0], [0.0, 10.168, 0.0], [0.0, 0.0, 53.76]], "symbols": "Ca O Ca O Ca O Ca O Ca O Ca O Ca O Ca O Ca O Ca O Ca O Ca O Ca O Ca O Ca O Ca O Ca O Ca O Ca O Ca O Ca O Ca O Ca O Ca O Ca O Ca O Ca O Ca O Ca O Ca O Ca O Ca O Ca O Ca O Ca O Ca O Ca O Ca O Ca O Ca O Ca O Ca O Ca O Ca O Ca O Ca O Ca O Ca O O O P O O In In O O P O O O O P O O In In O O P O O O O P O O In In O O P O O O O P O O In In O O P O O O O P O O In In O O P O O O O P O O In In O O P O O O O P O O In In O O P O O O O P O O In In O O P O O O O P O O In In O O P O O O O P O O In In O O P O O", "substrate_atoms": 96, "positions_from_the_learned_potential_A": [[1.7, 1.69, 7.31], [6.78, 10.16, 7.34], [0.0, 10.17, 9.68], [1.69, 1.69, 9.69], [1.69, 1.69, 12.07], [0.0, -0.0, 12.07], [0.0, -0.0, 14.47], [1.69, 1.69, 14.47], [1.69, 1.69, 16.86], [0.0, -0.0, 16.86], [0.0, -0.0, 19.26], [1.69, 1.69, 19.26], [1.7, 1.71, 21.65], [6.77, 10.16, 21.59], [0.01, 10.16, 23.98], [1.67, 1.66, 23.87], [1.7, 5.08, 7.31], [6.78, 3.39, 7.34], [0.0, 3.39, 9.68], [1.69, 5.08, 9.69], [1.69, 5.08, 12.07], [0.0, 3.39, 12.07], [0.0, 3.39, 14.47], [1.69, 5.08, 14.47], [1.69, 5.08, 16.86], [0.0, 3.39, 16.86], [0.0, 3.39, 19.26], [1.69, 5.08, 19.26], [1.69, 5.09, 21.7], [6.78, 3.4, 21.62], [6.78, 3.36, 24.06], [1.68, 5.09, 23.99], [1.7, 8.47, 7.31], [6.78, 6.78, 7.34], [0.0, 6.78, 9.68], [1.69, 8.47, 9.69], [1.69, 8.47, 12.07], [0.0, 6.78, 12.07], [0.0, 6.78, 14.47], [1.69, 8.47, 14.47], [1.69, 8.47, 16.86], [0.0, 6.78, 16.86], [0.0, 6.78, 19.26], [1.69, 8.47, 19.26], [1.7, 8.46, 21.66], [0.0, 6.78, 21.62], [0.01, 6.81, 24.16], [1.74, 8.51, 23.9], [5.08, 1.69, 7.31], [3.39, 10.16, 7.34], [3.39, 10.17, 9.68], [5.08, 1.69, 9.69], [5.08, 1.69, 12.07], [3.39, 10.17, 12.07], [3.39, -0.0, 14.47], [5.08, 1.69, 14.47], [5.08, 1.69, 16.86], [3.39, 10.17, 16.86], [3.39, -0.0, 19.26], [5.08, 1.69, 19.26], [5.08, 1.71, 21.66], [3.4, 0.01, 21.59], [3.4, 0.02, 23.99], [5.09, 1.68, 23.93], [5.08, 5.08, 7.31], [3.39, 3.39, 7.34], [3.39, 3.39, 9.68], [5.08, 5.08, 9.69], [5.08, 5.08, 12.07], [3.39, 3.39, 12.07], [3.39, 3.39, 14.47], [5.08, 5.08, 14.47], [5.08, 5.08, 16.86], [3.39, 3.39, 16.86], [3.39, 3.39, 19.26], [5.08, 5.08, 19.26], [5.08, 5.09, 21.71], [3.39, 3.4, 21.61], [3.38, 3.37, 24.14], [5.09, 5.08, 24.01], [5.08, 8.47, 7.31], [3.39, 6.78, 7.34], [3.39, 6.78, 9.68], [5.08, 8.47, 9.69], [5.08, 8.47, 12.07], [3.39, 6.78, 12.07], [3.39, 6.78, 14.47], [5.08, 8.47, 14.47], [5.08, 8.47, 16.86], [3.39, 6.78, 16.86], [3.39, 6.78, 19.26], [5.08, 8.47, 19.26], [5.08, 8.45, 21.67], [3.39, 6.77, 21.62], [3.39, 6.8, 24.13], [5.08, 8.49, 23.93], [3.76, 7.38, 46.44], [6.37, 7.37, 46.45], [5.07, 7.86, 45.82], [5.07, 7.12, 44.43], [5.07, 9.45, 45.57], [3.41, 5.76, 44.86], [6.72, 5.75, 44.86], [1.68, 9.46, 44.65], [1.68, 6.95, 44.63], [1.68, 8.19, 43.69], [2.95, 8.12, 42.89], [0.41, 8.14, 42.89], [3.77, 5.47, 42.8], [6.38, 5.49, 42.79], [5.07, 5.51, 42.04], [5.08, 9.36, 41.09], [5.06, 6.75, 41.09], [3.37, 8.05, 40.82], [6.76, 8.05, 40.82], [1.67, 6.74, 40.54], [1.69, 9.36, 40.55], [1.68, 5.51, 39.59], [2.97, 5.5, 38.82], [0.39, 5.52, 38.81], [3.78, 8.06, 38.75], [6.35, 8.04, 38.75], [5.07, 8.05, 37.98], [5.08, 6.82, 37.03], [5.06, 9.29, 37.03], [3.37, 5.51, 36.75], [6.76, 5.51, 36.75], [1.67, 9.29, 36.48], [1.69, 6.82, 36.49], [1.68, 8.05, 35.53], [2.97, 8.04, 34.75], [0.39, 8.06, 34.75], [3.78, 5.51, 34.69], [6.35, 5.5, 34.69], [5.07, 5.51, 33.91], [5.08, 9.36, 32.96], [5.06, 6.75, 32.96], [3.37, 8.05, 32.69], [6.76, 8.05, 32.69], [1.67, 6.74, 32.42], [1.69, 9.36, 32.43], [1.63, 5.51, 31.51], [2.85, 5.51, 30.61], [0.25, 5.48, 30.9], [3.83, 8.16, 30.32], [6.37, 8.04, 30.61], [5.21, 7.96, 29.68], [5.15, 6.61, 28.88], [5.32, 9.13, 28.6], [3.24, 5.59, 28.55], [6.69, 5.1, 28.93], [1.72, 9.15, 28.02], [1.27, 6.72, 28.67], [1.55, 7.65, 27.43], [2.97, 7.12, 27.02], [0.44, 7.61, 26.45], [3.76, 2.29, 46.44], [6.37, 2.29, 46.45], [5.07, 2.78, 45.82], [5.07, 2.04, 44.43], [5.07, 4.36, 45.57], [3.41, 0.68, 44.86], [6.72, 0.67, 44.86], [1.68, 4.37, 44.65], [1.68, 1.86, 44.63], [1.68, 3.11, 43.69], [2.95, 3.04, 42.89], [0.41, 3.06, 42.89], [3.77, 0.39, 42.8], [6.38, 0.41, 42.79], [5.07, 0.42, 42.04], [5.08, 4.28, 41.09], [5.06, 1.66, 41.09], [3.37, 2.97, 40.82], [6.76, 2.97, 40.82], [1.67, 1.66, 40.54], [1.69, 4.28, 40.55], [1.68, 0.43, 39.59], [2.97, 0.41, 38.82], [0.39, 0.43, 38.81], [3.78, 2.97, 38.75], [6.35, 2.96, 38.75], [5.07, 2.97, 37.98], [5.08, 1.73, 37.03], [5.06, 4.2, 37.03], [3.37, 0.43, 36.75], [6.76, 0.43, 36.75], [1.67, 4.2, 36.48], [1.69, 1.74, 36.49], [1.68, 2.97, 35.53], [2.97, 2.95, 34.75], [0.39, 2.97, 34.75], [3.78, 0.43, 34.69], [6.35, 0.42, 34.69], [5.07, 0.43, 33.91], [5.08, 4.28, 32.96], [5.06, 1.66, 32.96], [3.37, 2.97, 32.69], [6.76, 2.97, 32.69], [1.67, 1.66, 32.42], [1.69, 4.28, 32.43], [1.74, 0.43, 31.5], [3.12, 0.42, 30.89], [0.55, 0.39, 30.57], [3.74, 2.96, 30.6], [6.3, 3.01, 30.4], [4.94, 2.85, 29.72], [4.98, 1.51, 28.91], [4.86, 4.04, 28.65], [3.44, 10.12, 28.92], [0.13, 0.55, 28.54], [1.63, 4.08, 28.2], [2.14, 1.59, 28.56], [1.79, 2.66, 27.45], [2.85, 2.81, 26.44], [0.36, 2.17, 27.09]], "relaxed_positions_A": [[1.7, 1.69, 7.31], [6.78, 10.16, 7.34], [0.0, 10.17, 9.68], [1.69, 1.69, 9.69], [1.69, 1.69, 12.07], [0.0, 0.0, 12.07], [0.0, 0.0, 14.47], [1.69, 1.69, 14.47], [1.69, 1.69, 16.86], [0.0, 0.0, 16.86], [0.0, 0.0, 19.26], [1.69, 1.69, 19.26], [1.69, 1.7, 21.63], [6.78, 10.15, 21.64], [0.0, 10.15, 23.97], [1.69, 1.63, 23.91], [1.7, 5.08, 7.31], [6.78, 3.39, 7.34], [0.0, 3.39, 9.68], [1.69, 5.08, 9.69], [1.69, 5.08, 12.07], [0.0, 3.39, 12.07], [0.0, 3.39, 14.47], [1.69, 5.08, 14.47], [1.69, 5.08, 16.86], [0.0, 3.39, 16.86], [0.0, 3.39, 19.26], [1.69, 5.08, 19.26], [1.69, 5.07, 21.68], [6.77, 3.38, 21.66], [6.77, 3.34, 24.08], [1.68, 5.06, 24.01], [1.7, 8.47, 7.31], [6.78, 6.78, 7.34], [0.0, 6.78, 9.68], [1.69, 8.47, 9.69], [1.69, 8.47, 12.07], [0.0, 6.78, 12.07], [0.0, 6.78, 14.47], [1.69, 8.47, 14.47], [1.69, 8.47, 16.86], [0.0, 6.78, 16.86], [0.0, 6.78, 19.26], [1.69, 8.47, 19.26], [1.69, 8.45, 21.64], [0.0, 6.77, 21.66], [-0.01, 6.78, 24.08], [1.7, 8.49, 23.98], [5.08, 1.69, 7.31], [3.39, 10.16, 7.34], [3.39, 10.17, 9.68], [5.08, 1.69, 9.69], [5.08, 1.69, 12.07], [3.39, 10.17, 12.07], [3.39, 0.0, 14.47], [5.08, 1.69, 14.47], [5.08, 1.69, 16.86], [3.39, 10.17, 16.86], [3.39, 0.0, 19.26], [5.08, 1.69, 19.26], [5.08, 1.7, 21.64], [3.39, -0.01, 21.64], [3.39, -0.01, 23.97], [5.09, 1.64, 23.96], [5.08, 5.08, 7.31], [3.39, 3.39, 7.34], [3.39, 3.39, 9.68], [5.08, 5.08, 9.69], [5.08, 5.08, 12.07], [3.39, 3.39, 12.07], [3.39, 3.39, 14.47], [5.08, 5.08, 14.47], [5.08, 5.08, 16.86], [3.39, 3.39, 16.86], [3.39, 3.39, 19.26], [5.08, 5.08, 19.26], [5.08, 5.08, 21.67], [3.39, 3.38, 21.65], [3.4, 3.36, 24.05], [5.09, 5.08, 24.02], [5.08, 8.47, 7.31], [3.39, 6.78, 7.34], [3.39, 6.78, 9.68], [5.08, 8.47, 9.69], [5.08, 8.47, 12.07], [3.39, 6.78, 12.07], [3.39, 6.78, 14.47], [5.08, 8.47, 14.47], [5.08, 8.47, 16.86], [3.39, 6.78, 16.86], [3.39, 6.78, 19.26], [5.08, 8.47, 19.26], [5.08, 8.45, 21.64], [3.38, 6.77, 21.66], [3.39, 6.78, 24.08], [5.08, 8.48, 23.95], [3.71, 7.44, 45.92], [6.32, 7.44, 45.93], [5.02, 7.93, 45.31], [5.02, 7.19, 43.91], [5.02, 9.51, 45.06], [3.36, 5.83, 44.34], [6.67, 5.82, 44.34], [1.63, 9.52, 44.14], [1.63, 7.01, 44.12], [1.63, 8.26, 43.17], [2.9, 8.19, 42.37], [0.36, 8.2, 42.37], [3.73, 5.54, 42.29], [6.33, 5.55, 42.28], [5.02, 5.57, 41.52], [5.03, 9.42, 40.57], [5.01, 6.81, 40.57], [3.32, 8.12, 40.3], [6.71, 8.12, 40.3], [1.62, 6.81, 40.03], [1.64, 9.43, 40.04], [1.63, 5.57, 39.08], [2.92, 5.56, 38.3], [0.34, 5.58, 38.3], [3.73, 8.12, 38.24], [6.31, 8.11, 38.24], [5.02, 8.12, 37.46], [5.03, 6.88, 36.51], [5.01, 9.35, 36.51], [3.32, 5.58, 36.24], [6.71, 5.58, 36.24], [1.62, 9.35, 35.97], [1.64, 6.88, 35.97], [1.63, 8.12, 35.02], [2.92, 8.1, 34.24], [0.34, 8.12, 34.24], [3.73, 5.58, 34.18], [6.31, 5.56, 34.18], [5.02, 5.58, 33.4], [5.03, 9.42, 32.45], [5.01, 6.81, 32.45], [3.32, 8.12, 32.18], [6.71, 8.12, 32.18], [1.62, 6.81, 31.9], [1.64, 9.43, 31.91], [1.64, 5.57, 30.96], [2.95, 5.58, 30.22], [0.33, 5.54, 30.22], [3.79, 8.23, 30.1], [6.34, 8.16, 30.13], [5.08, 8.22, 29.32], [5.03, 6.97, 28.38], [5.13, 9.45, 28.32], [3.31, 5.74, 28.15], [6.76, 5.8, 28.17], [1.73, 9.43, 27.24], [1.67, 7.21, 28.5], [1.68, 7.84, 27.06], [2.97, 7.25, 26.48], [0.36, 7.32, 26.48], [3.71, 2.36, 45.92], [6.32, 2.35, 45.93], [5.02, 2.85, 45.31], [5.02, 2.1, 43.91], [5.02, 4.43, 45.06], [3.36, 0.74, 44.34], [6.67, 0.73, 44.34], [1.63, 4.44, 44.14], [1.63, 1.93, 44.12], [1.63, 3.18, 43.17], [2.9, 3.1, 42.37], [0.36, 3.12, 42.37], [3.73, 0.45, 42.29], [6.33, 0.47, 42.28], [5.02, 0.49, 41.52], [5.03, 4.34, 40.57], [5.01, 1.73, 40.57], [3.32, 3.03, 40.3], [6.71, 3.04, 40.3], [1.62, 1.73, 40.03], [1.64, 4.34, 40.04], [1.63, 0.49, 39.08], [2.92, 0.48, 38.3], [0.34, 0.5, 38.3], [3.73, 3.04, 38.24], [6.31, 3.02, 38.24], [5.02, 3.03, 37.46], [5.03, 1.8, 36.51], [5.01, 4.27, 36.51], [3.32, 0.49, 36.24], [6.71, 0.49, 36.24], [1.62, 4.27, 35.97], [1.64, 1.8, 35.97], [1.63, 3.03, 35.02], [2.92, 3.02, 34.24], [0.34, 3.04, 34.24], [3.73, 0.5, 34.18], [6.31, 0.48, 34.18], [5.02, 0.49, 33.4], [5.03, 4.34, 32.45], [5.01, 1.73, 32.45], [3.32, 3.03, 32.18], [6.71, 3.04, 32.18], [1.62, 1.73, 31.9], [1.64, 4.34, 31.91], [1.67, 0.49, 30.96], [3.02, 0.5, 30.28], [0.46, 0.45, 30.06], [3.77, 3.09, 30.1], [6.32, 3.02, 30.07], [5.03, 3.12, 29.28], [4.99, 1.88, 28.31], [5.04, 4.39, 28.35], [3.36, 10.64, 28.24], [0.04, 0.79, 28.01], [1.59, 4.46, 27.72], [1.87, 1.95, 28.25], [1.74, 3.01, 27.07], [3.03, 2.99, 26.33], [0.37, 2.62, 26.5]], "largest_force_eV_per_A": 0.182}, "notes_on_the_results": {"warnings": ["The joined cell has next to no gap in r²SCAN, so the offsets depend on how the states there are filled."]}, "run_times": ["structure search with the learned potential PET-MAD and D3 (216 atoms): 1,078 s on 16 vCPUs (AMD EPYC).", "r²SCAN+rVV10 potentials and edges of a bulk crystal in our DFT code, 2 runs (2 to 12 atoms): 4 to 8 s each on 16 vCPUs (AMD EPYC).", "HSE06 band edges of a bulk crystal in our DFT code, 2 runs (2 to 12 atoms): 9 to 18 s each on 16 vCPUs (AMD EPYC).", "r²SCAN+rVV10 relaxation of a slab in our DFT code, 4 runs (96 to 216 atoms): 93 to 3,849 s each on 16 vCPUs (AMD EPYC, Intel Xeon).", "r²SCAN+rVV10 single point of a slab in our DFT code, 3 runs (96 to 216 atoms): 32 to 297 s each on 16 vCPUs (AMD EPYC)."]}